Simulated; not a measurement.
{"material": "amorphous As₂₅Si₁₅Se₃₇.₈Te₂₂.₂", "family": "chalcogenide glasses", "design": {"Ge": 0, "As": 25, "Sb": 0, "Si": 15, "Ga": 0, "chalcogens": {"Se": 63, "Te": 37}}, "nominal_atomic_percent": {"As": 25, "Si": 15, "Se": 37.8, "Te": 22.2}, "method": "One small cell of this glass, which a learned potential quenched from the melt. r²SCAN-D3 in the DFT code relaxed the atoms without spin, in a cell whose volume the potential had set, and HSE06 was run on the result. A gap lies between a cell's highest filled and lowest empty levels at Γ. The gap without tail states leaves about four orbitals per hundred atoms out of each band. The formation energy is from the elements' crystals, with no correction. The quench is many orders of magnitude faster than any real melt's, and the glass has no hydrogen or pores, so a deposited film may be denser or lighter. This composition may crystallise or unmix when it is really melted. In tests r²SCAN-D3 lowered the potential's resting cells by 20 to 75 meV/atom, so the potential's structures are approximate.", "check_against_measurements": "None of these values has been checked against measurements.", "atoms_in_the_cell": {"As": 20, "Se": 30, "Si": 12, "Te": 18}, "shows_crystalline_order": false, "formation_energy_ev_per_atom": -0.103, "r2scan_gap_ev": 0.825, "r2scan_gap_without_tail_states_ev": 1.402, "hse06_gap_ev": 1.161, "hse06_gap_without_tail_states_ev": 1.817, "relaxation": {"converged": true, "steps": 16, "energy_change_ev": -2.034, "largest_force_left_ev_per_angstrom": 0.042}, "structure_from_the_learned_potential": {"cubic_cell_side_angstrom": 13.799, "positions_angstrom": {"As": [[10.27, 11.41, 0.963], [3.746, 10.237, 9.581], [8.794, 2.239, 9.761], [8.186, 4.102, 1.446], [13.26, 7.554, 1.968], [5.215, 10.075, 13.77], [2.843, 4.045, 12.296], [3.995, 9.619, 7.147], [6.138, 1.346, 7.495], [8.88, 9.488, 1.918], [8.229, 7.719, 0.253], [12.537, 2.429, 3.951], [8.301, 8.243, 5.559], [10.199, 12.756, 3.123], [0.415, 4.744, 12.823], [5.382, 1.586, 9.857], [7.348, 8.943, 7.744], [3.665, 7.009, 10.2], [11.512, 5.037, 8.825], [5.696, 12.68, 7.609]], "Se": [[0.543, 10.016, 8.73], [5.221, 7.008, 12.104], [10.018, 2.487, 1.603], [2.791, 1.285, 1.445], [11.819, 11.32, 6.092], [9.49, 13.516, 7.719], [8.738, 8.679, 11.913], [8.786, 13.029, 13.705], [1.595, 7.564, 11.357], [13.249, 0.13, 8.308], [7.349, 0.569, 10.756], [0.787, 9.372, 4.945], [4.857, 6.089, 6.113], [0.851, 12.854, 13.38], [13.327, 2.677, 0.05], [4.742, 3.831, 3.009], [0.603, 2.269, 5.519], [1.45, 6.805, 7.551], [2.765, 11.351, 2.437], [7.544, 3.584, 5.143], [2.242, 1.855, 11.507], [6.073, 10.25, 10.281], [13.595, 3.792, 8.859], [3.034, 9.562, 0.911], [7.301, 6.885, 9.018], [9.478, 9.795, 8.711], [3.221, 4.647, 10.012], [12.089, 7.269, 9.684], [6.846, 0.713, 2.769], [10.827, 1.519, 10.8]], "Si": [[1.681, 9.023, 7.003], [6.856, 2.983, 3.053], [6.765, 8.129, 10.852], [10.406, 6.752, 0.265], [2.811, 12.893, 0.77], [11.185, 13.611, 9.305], [5.289, 4.031, 5.219], [9.776, 11.338, 7.071], [0.479, 7.795, 9.373], [8.921, 0.508, 1.819], [13.004, 2.188, 7.335], [1.302, 1.294, 13.499]], "Te": [[3.944, 2.367, 6.553], [10.715, 4.838, 12.433], [3.938, 13.086, 9.477], [6.494, 10.515, 2.246], [11.213, 5.976, 2.534], [11.295, 11.466, 10.506], [1.309, 5.834, 1.244], [8.122, 4.434, 11.352], [4.92, 12.631, 13.24], [10.776, 2.588, 6.065], [8.022, 10.886, 5.301], [12.596, 13.757, 3.029], [3.783, 11.94, 5.983], [12.115, 8.818, 5.587], [11.332, 5.406, 6.212], [6.731, 3.057, 13.355], [6.051, 7.543, 4.376], [12.2, 8.447, 13.542]]}}, "structure_relaxed_by_dft": {"cubic_cell_side_angstrom": 13.799, "positions_angstrom": {"As": [[10.48, 11.563, 0.7], [3.786, 10.266, 9.527], [8.642, 1.842, 9.554], [8.217, 3.856, 1.155], [13.195, 7.122, 2.246], [5.743, 10.357, 13.7], [2.947, 4.052, 12.631], [4.042, 9.84, 6.991], [5.929, 1.57, 7.504], [9.278, 9.603, 1.791], [8.439, 7.899, 0.208], [12.133, 2.533, 4.218], [8.171, 8.449, 5.303], [10.221, 12.616, 3.021], [0.46, 4.577, 13.002], [5.441, 1.829, 9.94], [7.267, 8.943, 7.57], [3.752, 6.922, 10.305], [11.503, 5.239, 9.157], [5.328, 12.944, 7.749]], "Se": [[0.564, 10.056, 8.746], [5.287, 7.152, 12.213], [9.996, 2.31, 1.635], [2.299, 0.824, 1.866], [11.923, 11.256, 6.165], [9.729, 13.402, 7.711], [8.747, 8.853, 11.827], [8.726, 12.978, 13.625], [1.681, 7.547, 11.436], [13.326, 0.302, 8.271], [7.127, 0.186, 10.448], [0.939, 9.329, 4.941], [4.822, 6.416, 5.758], [0.923, 12.683, 13.086], [13.244, 2.417, 13.46], [4.772, 3.927, 2.78], [0.369, 2.666, 5.55], [1.621, 6.869, 7.7], [2.763, 10.854, 2.177], [7.515, 3.845, 4.941], [2.791, 1.744, 12.043], [6.13, 10.368, 10.225], [13.56, 3.934, 9.169], [3.656, 9.359, 0.575], [7.08, 6.892, 9.009], [9.516, 9.403, 8.411], [3.347, 4.54, 10.283], [12.144, 7.46, 9.856], [6.793, 0.71, 2.787], [10.699, 1.572, 10.684]], "Si": [[1.77, 9.082, 7.057], [6.855, 3.006, 2.91], [6.768, 8.24, 10.82], [10.472, 6.638, 0.092], [2.701, 12.644, 0.768], [11.37, 13.52, 9.418], [5.275, 4.356, 4.989], [9.864, 11.2, 7.081], [0.551, 7.868, 9.458], [8.853, 0.336, 1.803], [12.995, 2.427, 7.531], [1.257, 1.083, 13.615]], "Te": [[3.899, 2.808, 6.481], [10.403, 4.844, 12.192], [3.465, 12.84, 9.603], [6.925, 10.651, 2.256], [10.907, 5.828, 2.501], [11.591, 11.575, 10.789], [1.256, 5.383, 1.562], [7.335, 3.792, 10.938], [4.94, 12.803, 13.417], [10.616, 2.914, 6.624], [7.911, 11.095, 5.479], [12.499, 0.091, 3.499], [3.705, 12.164, 5.832], [12.261, 8.853, 5.299], [11.237, 5.671, 6.422], [6.722, 2.492, 13.302], [5.909, 8.066, 3.975], [12.491, 8.175, 13.756]]}}, "run_times": ["a learned potential's quench at 0.5 K/ps in LAMMPS, 4 melts to a run, 4 runs (400 to 401 atoms): 4,640 to 5,053 s each on 4 vCPUs (Intel Xeon).", "a learned potential's quench of 6 small cells in LAMMPS (80 atoms): 187 s on 4 vCPUs (Intel Xeon).", "r²SCAN-D3 relaxation, 6 runs (79 to 81 atoms): 96 to 230 s each on 16 vCPUs (AMD EPYC).", "r²SCAN-D3 single point, 6 runs (79 to 81 atoms): 10 to 23 s each on 16 vCPUs (AMD EPYC, Intel Xeon).", "HSE06 single point, 6 runs (79 to 81 atoms): 26 to 70 s each on 16 vCPUs (AMD EPYC, Intel Xeon)."]}